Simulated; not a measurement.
{"material": "Pnma SrGd₂O₄(001) on P4₂/nmc ZrO₂(100)", "family": "junctions of semiconductors and insulators", "design": {"substrate": "ZrO2 P4_2/nmc", "film": "SrGd2O4", "fit": 1}, "method": "One abrupt interface between two stoichiometric slabs in vacuum, at 0 K, with the film strained to the substrate. Indices are on the axes of each space group's standard setting. Each crystal was relaxed beforehand in r²SCAN+rVV10 in VASP. The learned potential PET-MAD ranked its faces and endings, and with D3 chose the arrangement, and but for magnetic metals and some other magnets set the film's thinning and inner displacements and each slab's far face, which DFT holds as they are. r²SCAN+rVV10 in our DFT code (PAW, 480 eV, dipole correction) relaxed up to 6 Å on each side of the interface, and the same atoms of each slab alone, for up to three pairs of endings. The values are those of the pair with the highest work of separation less the cost of its two cuts, which is the potential's less what the bare slabs gain in DFT. Band edges are those of the unstrained bulk crystals in HSE06, plus any spin–orbit shift from r²SCAN in VASP, lined up by the atoms' potentials in each slab's middle, and followed to the interface along any field there.", "check_against_measurements": {"summary": "The valence offsets were compared with published measurements on 103 pairs, whatever face was measured, and the conduction offsets on 40, many of them derived from measured gaps. They were 0.91 and 0.93 eV off (root mean square). Half of the valence offsets were within 0.38 eV, but 19 missed by over 1 eV, and the worst by 3.9 eV. Sorted afterwards, those with a face that is said to be made neutral by a partly filled plane, or with a warning of a field, did no better than predicting no change, and those with a gap of over 6 eV were about 1.2 eV off. The work and the dipole are unchecked. About a fifth of the library was added after this comparison: most of its magnets, ordered alloys and semimetals, every crystal of over 24 atoms, and those with Pr, Nd or a noble gas.", "properties": {"valence offset": {"bar": "missed, with a mean error in a change of 0.92 eV, against a bar of 0.35 and 1.76 for predicting no change", "least_change_taken_as_resolved": "0.95 eV"}, "conduction offset": {"bar": "missed, with a mean error in a change of 0.70 eV, against a bar of 0.35 and 1.42 for predicting no change", "least_change_taken_as_resolved": "0.95 eV"}}}, "known_limit": "Where our DFT code holds a lanthanide's 4f shell in the core, it uses pslibrary's PAW files with an added f projector. That projector was set by agreement with VASP, so a repeat in VASP isn't wholly independent.", "warnings": ["The 4f electrons of Gd are held in the core, as for a trivalent atom, by pslibrary's PAW files with an added f projector that was set by agreement with VASP.", "Only those faces of SrGd₂O₄ that have small cells were tried, so it may have one of lower energy.", "Nothing tests how far the two crystals would react in time, or whether this interface could be grown. Other faces, endings or oxygen contents can give very different values."], "caution": "Some of these results are doubtful; see the notes after them.", "substrate": {"formula": "ZrO2", "space_group": "P4_2/nmc", "lattice_lengths_A": [3.596, 3.596, 5.201], "face": "(100)", "cells_in_the_ending": 1, "outer_planes_before_relaxing": "ZrO₂, ZrO₂ at 1.8 Å", "on_the_relaxed_bare_face": "each element's outermost atom lies at a depth of 0.0 Å for O and 0.3 Å for Zr", "hse06_gap_eV": 5.69, "r2scan_rvv10_gap_without_spin_orbit_coupling_eV": 4.58, "spin_orbit_coupling_included": true, "bare_ionisation_energy_eV": 7.11, "bare_electron_affinity_eV": 1.42}, "film": {"formula": "SrGd2O4", "space_group": "Pnma", "lattice_lengths_A": [10.054, 3.45, 11.98], "face": "(001)", "cells_in_the_ending": 1, "outer_planes_before_relaxing": "O, O at 0.4 Å, Sr at 0.8 Å, Gd₂ at 1.3 Å", "on_the_relaxed_bare_face": "each element's outermost atom lies at a depth of 0.0 Å for O, 0.7 Å for Sr and 0.9 Å for Gd", "note": "The lattice lengths are the unstrained crystal's, and the bare levels the strained film's.", "hse06_gap_eV": 5.09, "r2scan_rvv10_gap_without_spin_orbit_coupling_eV": 4.07, "spin_orbit_coupling_included": true, "bare_ionisation_energy_eV": 5.79, "bare_electron_affinity_eV": 0.71}, "fit": "1 cell of SrGd₂O₄(001) on 2 of ZrO₂(100), with [010] along [010], in 37.4 Å² and 122 atoms; the film is strained by +4.2% and +3.5% in the plane and −1.8% along its normal", "values": {"valence_offset_eV": 1.31, "conduction_offset_eV": 0.71, "work_of_separation_J_per_m2": 2.09, "shortest_distance_across_A": 2.09, "interface_dipole_eV": -0.0, "alignment": "staggered (type II), with the lower conduction edge in ZrO₂ and the higher valence edge in SrGd₂O₄"}, "standard_errors": {}, "definitions": {"valence_offset_eV": "The film's valence edge less the substrate's.", "conduction_offset_eV": "The film's conduction edge less the substrate's.", "work_of_separation_J_per_m2": "The energy to part the interface into two relaxed slabs, with the film still strained.", "shortest_distance_across_A": "The shortest distance between an atom of the substrate and one of the film.", "interface_dipole_eV": "How far joining raises the film's levels against the substrate's, from where a common vacuum level puts them."}, "search": ["the learned potential PET-MAD, with D3's dispersion, relaxed 32 placings, and has a work of separation of 2.28 J/m² for this one", "ZrO₂ ends, before relaxing and in one cell of its face, in ZrO₂, ZrO₂ at 1.8 Å", "SrGd₂O₄ ends, before relaxing and in one cell of its face, in O, O at 0.4 Å, Sr at 0.8 Å, Gd₂ at 1.3 Å", "the potential has no spin, and was given Y in place of Gd"], "other_endings": [], "bonding": "shortest distance across 2.09 Å (O–Zr, the film's atom first); contacts within 1.17 times their covalent radii and 0.7 Å of both atoms' shortest: O–Zr 5.3 per nm² at 2.09–2.13 Å, Gd–O 5.3 per nm² at 2.39 Å, Sr–O 5.3 per nm² at 2.54–2.62 Å", "structure": {"cell_A": [[3.596, 0.0, 0.0], [0.0, 10.402, 0.0], [0.0, 0.0, 56.0]], "symbols": "Zr O O Zr O O Zr O O Zr O O Zr O O Zr O O Zr O O Zr O O Zr O O Zr O O Zr O O Zr O O Zr O O Zr O O Zr O O Zr O O Zr O O Zr O O Zr O O Zr O O Zr O O Zr O O O O Sr Gd Gd O O O O Gd Gd Sr O O O O Sr Gd Gd O O O O Gd Gd Sr O O O O Sr Gd Gd O O O O Gd Gd Sr O O O O Sr Gd Gd O O O O Gd Gd Sr O O", "substrate_atoms": 66, "positions_from_the_learned_potential_A": [[3.6, 2.11, 7.41], [1.8, 0.98, 7.08], [1.8, 3.43, 7.13], [1.8, 9.96, 8.68], [0.0, 0.75, 8.93], [3.59, 3.39, 8.97], [0.0, 2.55, 10.9], [1.8, 1.6, 10.9], [1.8, 4.19, 10.74], [1.8, 0.0, 12.59], [0.0, 1.04, 12.59], [0.0, 3.64, 12.59], [0.0, 2.6, 14.38], [1.8, 1.56, 14.38], [1.8, 4.16, 14.38], [1.8, 0.0, 16.18], [0.0, 1.04, 16.18], [0.0, 3.64, 16.18], [0.0, 2.6, 17.98], [1.8, 1.56, 17.98], [1.8, 4.16, 17.98], [1.8, 0.0, 19.78], [0.0, 1.04, 19.78], [0.0, 3.64, 19.78], [0.01, 2.57, 21.51], [1.8, 1.58, 21.54], [1.79, 4.19, 21.62], [1.8, 10.19, 23.44], [0.0, 0.91, 23.33], [3.59, 3.56, 23.38], [0.01, 2.27, 24.97], [1.8, 1.16, 25.15], [1.79, 3.72, 25.26], [3.6, 7.31, 7.41], [1.8, 6.18, 7.08], [1.8, 8.63, 7.13], [1.8, 4.76, 8.68], [0.0, 5.95, 8.93], [3.59, 8.59, 8.97], [0.0, 7.75, 10.9], [1.8, 6.8, 10.9], [1.8, 9.39, 10.74], [1.8, 5.2, 12.59], [0.0, 6.24, 12.59], [0.0, 8.84, 12.59], [0.0, 7.8, 14.38], [1.8, 6.76, 14.38], [1.8, 9.36, 14.38], [1.8, 5.2, 16.18], [0.0, 6.24, 16.18], [0.0, 8.84, 16.18], [0.0, 7.8, 17.98], [1.8, 6.76, 17.98], [1.8, 9.36, 17.98], [1.8, 5.2, 19.78], [0.0, 6.24, 19.78], [0.0, 8.84, 19.78], [0.0, 7.75, 21.49], [1.8, 6.76, 21.59], [1.8, 9.35, 21.55], [1.8, 4.98, 23.58], [3.59, 6.11, 23.51], [3.59, 8.76, 23.32], [3.6, 7.64, 25.03], [1.8, 6.47, 25.37], [1.8, 8.99, 25.13], [1.79, 7.16, 48.92], [3.59, 10.35, 48.12], [1.79, 4.9, 48.18], [3.59, 8.04, 48.03], [1.79, 1.19, 47.86], [3.58, 2.91, 47.76], [3.59, 5.96, 46.81], [1.79, 8.58, 46.33], [1.79, 1.47, 45.77], [3.58, 3.0, 45.39], [1.79, 6.61, 45.32], [3.59, 9.9, 45.07], [1.79, 4.33, 44.65], [3.59, 7.2, 44.19], [3.59, 2.0, 43.4], [1.79, 9.6, 42.95], [3.59, 4.78, 42.61], [1.79, 1.42, 42.18], [3.59, 8.17, 42.18], [1.79, 6.7, 41.79], [1.79, 3.46, 41.13], [3.59, 0.96, 40.57], [3.59, 8.13, 39.92], [1.79, 6.65, 39.52], [3.59, 3.0, 39.52], [1.79, 10.04, 39.1], [3.59, 5.23, 38.76], [1.79, 2.43, 38.3], [1.79, 7.62, 37.52], [3.59, 0.03, 37.07], [1.79, 4.85, 36.73], [3.59, 8.2, 36.3], [1.79, 1.45, 36.3], [3.59, 2.93, 35.91], [3.59, 6.17, 35.25], [1.79, 8.66, 34.69], [1.79, 1.5, 34.03], [3.59, 2.97, 33.64], [1.79, 6.62, 33.64], [3.59, 9.98, 33.22], [1.79, 4.4, 32.87], [3.59, 7.2, 32.42], [3.59, 1.84, 31.71], [1.79, 9.57, 31.5], [3.59, 4.61, 30.71], [1.78, 1.2, 30.56], [3.6, 8.41, 30.48], [1.8, 7.2, 29.74], [1.79, 3.3, 29.7], [0.01, 0.02, 29.23], [3.59, 7.99, 27.13], [1.79, 6.62, 27.69], [1.81, 3.48, 27.58], [1.81, 10.19, 27.33], [3.59, 5.09, 27.88], [0.0, 2.19, 27.06]], "relaxed_positions_A": [[3.6, 2.11, 7.41], [1.8, 0.98, 7.08], [1.8, 3.43, 7.13], [1.8, 9.96, 8.68], [0.0, 0.75, 8.93], [3.59, 3.39, 8.97], [0.0, 2.55, 10.9], [1.8, 1.6, 10.9], [1.8, 4.19, 10.74], [1.8, 0.0, 12.59], [0.0, 1.04, 12.59], [0.0, 3.64, 12.59], [0.0, 2.6, 14.38], [1.8, 1.56, 14.38], [1.8, 4.16, 14.38], [1.8, 0.0, 16.18], [0.0, 1.04, 16.18], [0.0, 3.64, 16.18], [0.0, 2.6, 17.98], [1.8, 1.56, 17.98], [1.8, 4.16, 17.98], [1.8, 0.0, 19.78], [0.0, 1.04, 19.78], [0.0, 3.64, 19.78], [0.0, 2.58, 21.53], [1.8, 1.58, 21.53], [1.8, 4.19, 21.62], [1.8, 10.19, 23.46], [0.0, 0.93, 23.32], [3.6, 3.58, 23.4], [0.0, 2.26, 24.98], [1.8, 1.15, 25.15], [1.8, 3.7, 25.27], [3.6, 7.31, 7.41], [1.8, 6.18, 7.08], [1.8, 8.63, 7.13], [1.8, 4.76, 8.68], [0.0, 5.95, 8.93], [3.59, 8.59, 8.97], [0.0, 7.75, 10.9], [1.8, 6.8, 10.9], [1.8, 9.39, 10.74], [1.8, 5.2, 12.59], [0.0, 6.24, 12.59], [0.0, 8.84, 12.59], [0.0, 7.8, 14.38], [1.8, 6.76, 14.38], [1.8, 9.36, 14.38], [1.8, 5.2, 16.18], [0.0, 6.24, 16.18], [0.0, 8.84, 16.18], [0.0, 7.8, 17.98], [1.8, 6.76, 17.98], [1.8, 9.36, 17.98], [1.8, 5.2, 19.78], [0.0, 6.24, 19.78], [0.0, 8.84, 19.78], [-0.0, 7.75, 21.5], [1.8, 6.77, 21.54], [1.8, 9.36, 21.55], [1.8, 4.98, 23.61], [3.6, 6.13, 23.47], [3.6, 8.78, 23.33], [3.6, 7.64, 25.02], [1.8, 6.44, 25.33], [1.8, 8.98, 25.14], [1.79, 7.15, 49.04], [3.59, 10.33, 48.23], [1.79, 4.89, 48.3], [3.59, 8.03, 48.14], [1.8, 1.18, 47.98], [3.59, 2.9, 47.88], [3.59, 5.94, 46.93], [1.8, 8.56, 46.45], [1.79, 1.46, 45.89], [3.59, 2.98, 45.51], [1.8, 6.6, 45.44], [3.59, 9.88, 45.19], [1.79, 4.31, 44.77], [3.59, 7.18, 44.31], [3.59, 1.99, 43.52], [1.8, 9.58, 43.07], [3.6, 4.76, 42.73], [1.8, 1.4, 42.3], [3.59, 8.16, 42.3], [1.8, 6.68, 41.91], [1.8, 3.44, 41.25], [3.59, 0.95, 40.69], [3.59, 8.11, 40.03], [1.8, 6.64, 39.64], [3.59, 2.99, 39.64], [1.8, 10.03, 39.22], [3.59, 5.21, 38.88], [1.8, 2.41, 38.42], [1.8, 7.61, 37.64], [3.59, 0.01, 37.19], [1.79, 4.83, 36.84], [3.59, 8.19, 36.42], [1.8, 1.43, 36.42], [3.59, 2.91, 36.03], [3.59, 6.15, 35.37], [1.8, 8.64, 34.81], [1.8, 1.48, 34.15], [3.59, 2.96, 33.76], [1.8, 6.61, 33.76], [3.59, 9.97, 33.34], [1.79, 4.38, 32.99], [3.59, 7.18, 32.54], [3.59, 1.8, 31.79], [1.8, 9.52, 31.57], [3.59, 4.62, 30.85], [1.79, 1.18, 30.63], [3.6, 8.36, 30.58], [1.8, 7.1, 29.81], [1.8, 3.33, 29.78], [0.0, -0.03, 29.26], [3.59, 7.97, 27.12], [1.8, 6.59, 27.72], [1.8, 3.44, 27.65], [1.8, 10.18, 27.38], [3.59, 5.05, 27.86], [0.0, 2.12, 27.07]], "largest_force_eV_per_A": 0.016}, "notes_on_the_results": {"warnings": ["In the slab of SrGd₂O₄, the elements' potentials have shifted from the bulk's by amounts that differ by 0.52 eV, and their mean places its edges.", "The joined cell has rearranged, moving an atom of O in SrGd₂O₄ by 1.9 Å, and another search could end elsewhere."]}, "run_times": ["structure search with the learned potential PET-MAD and D3 (122 atoms): 297 s on 16 vCPUs (AMD EPYC).", "r²SCAN+rVV10 potentials and edges of a bulk crystal in our DFT code (6 atoms): 4 s on 16 vCPUs (AMD EPYC).", "HSE06 band edges of a bulk crystal in our DFT code (6 atoms): 6 s on 16 vCPUs (AMD EPYC).", "r²SCAN+rVV10 potentials and edges of a bulk crystal in our DFT code (28 atoms): 7 s on 16 vCPUs (AMD EPYC).", "HSE06 band edges of a bulk crystal in our DFT code (28 atoms): 85 s on 60 vCPUs (AMD EPYC).", "r²SCAN+rVV10 relaxation of a slab in our DFT code, 2 runs (56 to 122 atoms): 190 to 1,852 s each on 16 vCPUs (AMD EPYC).", "r²SCAN+rVV10 single point of a slab in our DFT code, 2 runs (56 to 122 atoms): 71 to 315 s each on 16 vCPUs (AMD EPYC).", "r²SCAN+rVV10 relaxation of a slab in our DFT code (66 atoms): 60 s on 16 vCPUs (AMD EPYC).", "r²SCAN+rVV10 single point of a slab in our DFT code (66 atoms): 34 s on 16 vCPUs (AMD EPYC)."]}